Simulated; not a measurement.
{"formula": "CaNi6B4", "space_group": "P-3m1", "property": "Bader charges", "method": {"name": "r²SCAN, with Bader's analysis of the density", "program": "our DFT code", "known_error": "In our tests on over 100 crystals, our DFT code's and VASP's mean charges of an element differed by 0.01 e in the median, and by about 0.3 e at most, in perchlorates, where our DFT code's match a calculation with all the electrons."}, "notes": ["Sites are numbered by element in the order of the structure's list, and are given only where an element's atoms differ by 0.05 e or more.", "A Bader charge is not an oxidation state: in a salt it's usually smaller, and in an alloy it also counts how the atoms share the space.", "Our own script averages the atoms' charges, and gives any maximum of the density on a bond between two like atoms of a non-metal or metalloid to those atoms.", "Electrons between the atoms, as in an electride, count as an atom's unless the density has a maximum there."], "structure": {"cell": {"a": 5.57, "c": 4.793}, "sites": [["Ca", "1a", 0, 0, 0], ["Ni", "6i", 0.4786, 0.5214, 0.2519], ["B", "2d", "1/3", "2/3", 0.5667], ["B", "2d", "1/3", "2/3", 0.9337]], "relaxed_in": "r²SCAN", "starting_structure": "a guess, made by putting other elements into another crystal's structure, and relaxing or resizing it with learned potentials"}, "values": {"mean_charges_e": {"Ca": 1.46, "Ni": -0.05, "B": -0.3}, "charges_of_unlike_sites_e": {"B1": -0.27, "B2": -0.32}, "mean_basin_volumes_Å3": {"Ca": 14.4, "Ni": 13.4, "B": 8.5}}, "ground_state": {"method": "r²SCAN", "program": "our DFT code", "energy_above_hull_meV_per_atom": 89, "magnetic_order": "none"}, "run_times": {"this_property": ["Our DFT code, r²SCAN single point with Bader charges (11 atoms, 825 k-points): 49 s on 4 vCPUs (Intel Xeon)."]}}